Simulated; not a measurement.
{"property": "local vibrational modes of a defect", "host": "silicon", "formula": "Si", "defect": "Al on a site of Si paired with an interstitial O", "symbol": "Al_Si–O_i", "charge": "-1", "space_group_of_the_host": "Fd-3m", "series": ["Local modes of an interstitial O paired with another defect, in silicon", "Local modes of Al_Si–O_i in silicon, by charge", "Local modes of Al_Si–O_i(-1) across hosts"], "method": "Every value is calculated by DFT, and not measured, in the plane-wave PAW program VASP 6.6.1, and is in the meta-GGA r²SCAN unless it's under another method's name. The cell has 216 sites, on the lattice of r²SCAN in our DFT code, with one mean-value k-point, a cutoff of 500 eV and the PAW files Al, O_GW_new and Si. Its charge has a uniform background, and its forces no correction for that. Each run began with a rough one in PBEsol, from neutral atoms, whose mismatch in charge can set off a BRMIX warning there. The form and spin that it starts from were the lowest at this charge in HSE06, in a search of many sites, shapes and spins in our DFT code, on an earlier build, in which this charge is stable for some Fermi levels. That leaves out states whose carrier spreads into the host's bands. Such a search misses a lower form in about 4% of cases. r²SCAN relaxed that start, and moved each light atom (O#2 and Al#1) by ±0.02 Å along three axes. The other force constants began as the perfect supercell's in r²SCAN, with guessed springs for new bonds. Those that a local mode needs were then calculated, by further moves along it, until at least 95% of it lay along calculated moves. That analysis is by our own code. To compare methods, r²SCAN, the screened hybrid HSE06 and the GGAs PBEsol and RPBE were each set to relax the defect in a cell of 64 sites with one k-point, and to move it there along the highest of those modes, up to three (only the highest of a degenerate set), allowing for a small change in their shape. All keep that one lattice. Each method's own would change its values. There is no dispersion term, spin–orbit coupling, temperature or zero-point expansion of the lattice.", "lab_check": "For modes of heavier atoms, r²SCAN passed a check against 45 measured lines in semiconductors, with none in an oxide. It found no mode for one. Its harmonic values of the rest were 2.0% off on average and 9% at worst, and its changes between defects in one host were 8% off, with the right sign in 269 of the 270 that were over 3%. HSE06 was about 2% off, and PBEsol and RPBE 3 to 4% too low. Over both H and heavier atoms, 45 isotope shifts were 4.6% off. Most of the measured lines were read in abstracts, reviews and tables, and no mode in a gap of the host's bands was among them.", "known_error": "In four defects in silicon, a 2×2×2 k-mesh changed the local modes in this cell by at most 1.3%. But it changed the two of H beside Pt by 6% and 25%, and H beside Ag didn't converge on it, so a defect with a deep level and a soft bond can be much further off. Harder PAW files at 950 eV changed 115 defects' modes by 0.5% on average and 7% at most. Moving every atom changed three defects' by at most 0.2%. A mode near a band's edge can count as local in one cell and not in another, and one can be missed if it's weakly localised, above all in a gap, or if it lies mostly on a displaced neighbour. Under 1,000 cm⁻¹ HSE06's values, which come from its forces, are now and then rough. ", "definitions": "A local mode here lies outside the perfect crystal's phonon bands (over 1% above their top, or in a gap and 2.5% clear of them), and has at least 30% of its kinetic energy on the light atoms and their neighbours. The defect's other atoms may have modes of their own, which are given apart, and only where they were calculated and lie over 2% above the bands. The point group is that of the atoms within about 3 Å of the defect, to 0.05 Å. Modes that it makes degenerate are given as one, at their mean, since the cell's shape and its k-points can split them, and can lower the point group too. Wavenumbers are harmonic unless they're called anharmonic, and are for each element's commonest isotope. Whether a mode shows in infrared absorption or Raman scattering isn't calculated. A light atom's force constants and own wavenumbers are with every other atom held, along its three principal axes, and aren't lines of a spectrum. Its quartiles are those of the wavenumbers among which its kinetic energy along that axis is shared once all atoms move. Inside the host's bands these are rough, since they rest mostly on the perfect crystal's force constants, and are no sharp lines. A small v is a vacancy.", "structure_in_r²SCAN": {"shape": "One Al lies 0.44 Å from a 4-fold site of Si, with 1 O at 1.69 Å and 3 Si at 2.40 Å. One O lies between the sites, with 1 Si at 1.59 Å and 1 Al at 1.69 Å. Those two atoms are 1.69 Å apart.", "point_group": "C1, but within 0.15 Å of Cs", "atoms_Å": {"Al#1": "0.000 0.000 0.000", "O#2": "0.758 -0.852 -1.254", "Si#3": "1.838 -1.839 -1.876", "Si#4": "1.665 1.196 1.238", "Si#5": "-1.201 -1.651 1.253", "Si#6": "-1.263 1.272 -1.589"}, "largest_force_left_eV/Å": 0.006}, "electrons_in_r²SCAN": {"net_spin_μB": 0, "least_gap_within_one_spin_at_the_k_point_eV": 1.03, "energies_of_other_net_spins_above_it_unrelaxed_with_64_sites_and_one_k_point_eV": {"2 μB": 1.17}}, "top_of_the_host's_phonon_bands_in_r²SCAN": "519 cm⁻¹, from the force constants of a perfect cell of 216 sites.", "local_modes": [{"r²SCAN_wavenumber_cm⁻¹": 1136, "degeneracy": 1, "lies": "119% above the host's phonon bands", "motion": "O#2 moves to and fro between Si#3 and Al#1, lengthening one distance as it shortens the other: an asymmetric stretch.", "shares_of_its_kinetic_energy": {"O#2": 0.78, "Si#3": 0.16, "Al#1": 0.06}, "moves_for_a_longest_of_1": {"Al#1": "0.09 -0.10 -0.16", "O#2": "-0.60 0.58 0.55", "Si#3": "0.23 -0.21 -0.14"}, "changes_of_bonds_with_those_moves": {"O#2–Si#3": 1.33, "Al#1–O#2": -1.18}, "direction_of_O#2's_move": "2° from a ⟨111⟩ direction", "isotopes_in_r²SCAN": [{"change": "¹⁸O in place of ¹⁶O at O#2", "wavenumber_cm⁻¹": 1085, "shift_cm⁻¹": -50.4}, {"change": "³⁰Si in place of ²⁸Si at Si#3", "wavenumber_cm⁻¹": 1130, "shift_cm⁻¹": -6.1}], "by_method_with_64_sites_and_one_k_point_cm⁻¹": {"r²SCAN": 1103, "HSE06": 1110, "PBEsol": 1024, "RPBE": 1032}, "methods'_range_as_%_of_their_mean": 8.1}, {"r²SCAN_wavenumber_cm⁻¹": 611, "degeneracy": 1, "lies": "18% above the host's phonon bands", "shares_of_its_kinetic_energy": {"Al#1": 0.48, "Si#3": 0.41, "O#2": 0.08}, "moves_for_a_longest_of_1": {"Al#1": "-0.41 0.48 0.78", "O#2": "-0.14 0.02 -0.52", "Si#3": "0.63 -0.56 -0.31", "Si#4": "-0.09 -0.05 -0.06", "Si#5": "0.04 0.07 -0.05"}, "changes_of_bonds_with_those_moves": {"O#2–Si#3": 0.8, "Al#1–O#2": 1.31, "Al#1–Si#4": -0.47, "Al#1–Si#5": -0.37}, "direction_of_Al#1's_move": "16° from a ⟨111⟩ direction", "isotopes_in_r²SCAN": [{"change": "¹⁸O in place of ¹⁶O at O#2", "wavenumber_cm⁻¹": 608, "shift_cm⁻¹": -2.9}, {"change": "³⁰Si in place of ²⁸Si at Si#3", "wavenumber_cm⁻¹": 603, "shift_cm⁻¹": -8.4}], "by_method_with_64_sites_and_one_k_point_cm⁻¹": {"r²SCAN": 625, "HSE06": 625, "PBEsol": 605, "RPBE": 598}, "methods'_range_as_%_of_their_mean": 4.5}], "light_atoms_in_r²SCAN": [{"atom": "O#2", "neighbours_Å": {"Si#3": 1.589, "Al#1": 1.695}, "angle_between_them_°": 155, "principal_axes": [{"axis": "-0.59 0.58 0.55", "force_constant_eV/Å²": 60.0, "own_wavenumber_cm⁻¹": 1010, "quartiles_cm⁻¹": [1140, 1140, 1140]}, {"axis": "0.51 -0.26 0.82", "force_constant_eV/Å²": 3.01, "own_wavenumber_cm⁻¹": 226, "quartiles_cm⁻¹": [70, 120, 210]}, {"axis": "0.62 0.77 -0.14", "force_constant_eV/Å²": 0.77, "own_wavenumber_cm⁻¹": 115, "quartiles_cm⁻¹": [0, 0, 160]}]}, {"atom": "Al#1", "neighbours_Å": {"O#2": 1.695, "Si#4": 2.395, "Si#6": 2.396, "Si#5": 2.396}, "principal_axes": [{"axis": "-0.40 0.47 0.79", "force_constant_eV/Å²": 27.4, "own_wavenumber_cm⁻¹": 526, "quartiles_cm⁻¹": [180, 610, 610]}, {"axis": "-0.65 -0.75 0.12", "force_constant_eV/Å²": 12.6, "own_wavenumber_cm⁻¹": 356, "quartiles_cm⁻¹": [160, 340, 470]}, {"axis": "-0.65 0.46 -0.61", "force_constant_eV/Å²": 12.4, "own_wavenumber_cm⁻¹": 354, "quartiles_cm⁻¹": [170, 350, 470]}]}], "bonds_by_method_with_64_sites_and_one_k_point_Å": {"O#2–Si#3": {"r²SCAN": 1.597, "HSE06": 1.593, "PBEsol": 1.619, "RPBE": 1.619}, "Al#1–O#2": {"r²SCAN": 1.7, "HSE06": 1.7, "PBEsol": 1.72, "RPBE": 1.724}}, "host_crystal": {"primitive_cell_Å": ["0.0000 2.7221 -2.7221", "-2.7221 -2.7221 0.0000", "0.0000 2.7221 2.7221"], "supercell_matrices": {"216 sites": [[-3, -6, -3], [-3, 0, 3], [-3, 0, -3]], "64 sites": [[-2, -4, -2], [-2, 0, 2], [-2, 0, -2]]}}, "run_times": ["r²SCAN relaxation, force constants and local modes, in VASP, in the main cell (217 atoms): 4,506 s on 32 vCPUs (AMD EPYC).", "r²SCAN relaxation and displacements, in VASP, in the small cell (65 atoms): 456 s on 16 vCPUs (Intel Xeon).", "HSE06 relaxation and displacements, in VASP, in the small cell (65 atoms): 680 s on 16 vCPUs (Intel Xeon).", "PBEsol relaxation and displacements, in VASP, in the small cell (65 atoms): 152 s on 16 vCPUs (AMD EPYC).", "RPBE relaxation and displacements, in VASP, in the small cell (65 atoms): 153 s on 16 vCPUs (Intel Xeon).", "r²SCAN single point at another spin, in VASP, in the small cell (65 atoms): 79 s on 16 vCPUs (Intel Xeon)."]}